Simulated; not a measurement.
{"material": "amorphous Ge₃₅Ga₁₀Si₈Te₄₇", "family": "chalcogenide glasses", "design": {"Ge": 35, "As": 0, "Sb": 0, "Si": 8, "Ga": 10, "chalcogens": {"Te": 100}}, "nominal_atomic_percent": {"Ge": 35, "Ga": 10, "Si": 8, "Te": 47.0}, "method": "One small cell of this glass, which a learned potential quenched from the melt. r²SCAN-D3 in the DFT code relaxed the atoms without spin, in a cell whose volume the potential had set, and HSE06 was run on the result. A gap lies between a cell's highest filled and lowest empty levels at Γ. The gap without tail states leaves about four orbitals per hundred atoms out of each band. The formation energy is from the elements' crystals, with no correction. The quench is many orders of magnitude faster than any real melt's, and the glass has no hydrogen or pores, so a deposited film may be denser or lighter. This composition may crystallise or unmix when it is really melted. In tests r²SCAN-D3 lowered the potential's resting cells by 20 to 75 meV/atom, so the potential's structures are approximate.", "check_against_measurements": "None of these values has been checked against measurements.", "atoms_in_the_cell": {"Ga": 8, "Ge": 28, "Si": 6, "Te": 37}, "shows_crystalline_order": false, "formation_energy_ev_per_atom": 0.004, "r2scan_gap_ev": 0.671, "r2scan_gap_without_tail_states_ev": 1.178, "hse06_gap_ev": 0.953, "hse06_gap_without_tail_states_ev": 1.501, "relaxation": {"converged": true, "steps": 20, "energy_change_ev": -2.119, "largest_force_left_ev_per_angstrom": 0.035}, "structure_from_the_learned_potential": {"cubic_cell_side_angstrom": 13.486, "positions_angstrom": {"Ga": [[8.955, 13.009, 3.817], [5.034, 12.287, 3.257], [9.167, 12.613, 12.838], [11.734, 3.315, 1.927], [4.54, 2.14, 11.69], [10.765, 11.424, 3.974], [5.084, 8.688, 3.732], [2.85, 3.808, 1.447]], "Ge": [[5.978, 0.415, 1.651], [8.772, 7.735, 4.935], [8.038, 3.54, 3.307], [3.606, 9.655, 11.384], [9.095, 5.92, 3.25], [0.021, 8.869, 9.992], [5.355, 11.572, 11.58], [3.262, 8.835, 5.343], [12.327, 12.102, 2.102], [11.973, 0.685, 11.39], [0.114, 2.272, 12.342], [13.014, 7.831, 3.507], [4.081, 8.521, 7.647], [4.127, 4.225, 8.303], [8.554, 12.923, 9.248], [3.292, 6.526, 8.928], [9.096, 1.785, 4.818], [1.802, 0.916, 8.764], [1.623, 10.779, 5.092], [10.964, 6.902, 11.702], [12.711, 0.602, 9.017], [11.521, 2.143, 5.478], [1.668, 6.535, 12.412], [0.067, 4.663, 6.945], [1.498, 1.809, 0.791], [6.239, 8.385, 0.414], [4.887, 0.076, 12.959], [8.383, 0.022, 1.49]], "Si": [[9.401, 7.391, 1.284], [7.33, 9.419, 4.062], [7.642, 6.886, 6.879], [3.319, 10.314, 9.045], [7.43, 3.803, 7.851], [5.925, 2.717, 2.327]], "Te": [[8.432, 9.795, 1.748], [9.291, 5.485, 8.178], [11.04, 12.146, 8.168], [11.73, 8.034, 0.623], [11.77, 11.932, 12.885], [1.13, 9.299, 12.434], [11.586, 2.821, 8.125], [5.896, 5.083, 6.199], [2.481, 12.95, 0.253], [4.288, 7.035, 11.415], [11.561, 5.041, 3.933], [2.151, 2.883, 10.679], [0.771, 10.307, 2.536], [0.942, 10.768, 8.359], [5.839, 6.57, 2.422], [2.054, 2.78, 6.803], [6.176, 3.673, 10.074], [4.772, 12.392, 9.107], [1.672, 6.791, 5.108], [13.253, 1.23, 2.704], [3.059, 12.945, 4.808], [2.063, 6.277, 1.58], [9.376, 1.285, 11.151], [6.66, 8.813, 8.125], [5.242, 3.955, 0.124], [11.096, 9.101, 5.258], [7.022, 11.723, 5.15], [7.885, 10.819, 11.398], [9.268, 2.565, 1.149], [7.694, 1.443, 7.028], [0.657, 6.313, 9.251], [3.886, 3.066, 3.739], [10.93, 9.068, 10.113], [12.513, 4.443, 13.145], [12.37, 12.97, 5.662], [8.443, 6.491, 12.615], [4.322, 10.191, 1.687]]}}, "structure_relaxed_by_dft": {"cubic_cell_side_angstrom": 13.486, "positions_angstrom": {"Ga": [[9.037, 12.937, 4.042], [5.051, 12.324, 3.212], [9.314, 12.602, 12.839], [11.903, 3.372, 1.733], [4.681, 2.078, 11.607], [10.551, 11.629, 5.515], [5.106, 8.478, 3.68], [2.891, 3.883, 1.482]], "Ge": [[6.208, 0.353, 1.624], [8.814, 7.76, 5.063], [8.112, 3.456, 3.261], [3.485, 9.705, 11.27], [8.993, 5.978, 3.233], [13.303, 9.047, 9.913], [5.327, 11.52, 11.514], [3.335, 8.543, 5.35], [12.375, 12.496, 2.801], [12.04, 0.513, 11.153], [0.126, 2.207, 12.147], [13.34, 7.421, 3.113], [4.036, 8.46, 7.703], [3.836, 4.103, 8.242], [8.343, 12.914, 9.328], [3.161, 6.48, 8.985], [9.136, 1.797, 4.898], [1.679, 0.85, 8.134], [2.112, 10.725, 5.199], [10.752, 6.625, 11.413], [12.59, 0.508, 8.689], [11.643, 2.278, 5.406], [1.56, 6.781, 12.621], [13.084, 4.998, 7.173], [1.651, 1.929, 0.537], [6.306, 8.515, 0.443], [5.021, 0.039, 12.935], [8.643, 13.35, 1.61]], "Si": [[9.458, 7.26, 1.198], [7.297, 9.324, 4.103], [7.66, 6.921, 7.016], [3.173, 10.323, 8.913], [7.336, 3.788, 7.948], [5.95, 2.678, 2.235]], "Te": [[8.457, 9.659, 1.813], [9.204, 5.471, 8.389], [10.708, 12.061, 8.302], [11.7, 7.917, 0.272], [11.882, 11.945, 12.731], [1.313, 9.553, 12.732], [11.391, 2.802, 8.092], [5.926, 5.144, 6.276], [2.602, 13.025, 0.272], [4.197, 7.128, 11.396], [11.641, 5.132, 3.686], [2.249, 2.579, 10.42], [0.754, 10.505, 2.947], [0.929, 10.666, 7.752], [6.023, 6.474, 2.315], [1.614, 3.255, 6.682], [6.285, 3.756, 10.265], [4.665, 12.384, 9.077], [1.311, 6.91, 5.44], [0.144, 1.575, 2.644], [3.17, 13.097, 4.898], [2.215, 6.436, 1.747], [9.445, 1.25, 11.099], [6.583, 8.826, 8.233], [5.213, 3.941, 0.072], [11.116, 8.967, 5.311], [6.914, 11.647, 5.083], [7.882, 10.757, 11.481], [9.416, 2.473, 1.181], [7.544, 1.483, 7.01], [0.545, 6.399, 9.482], [3.957, 3.016, 3.723], [10.65, 8.717, 9.717], [12.568, 4.45, 12.916], [12.76, 13.11, 5.456], [8.297, 6.386, 12.663], [4.362, 10.177, 1.802]]}}, "run_times": ["a learned potential's quench at 0.5 K/ps in LAMMPS, 4 melts to a run, 4 runs (400 atoms): 7,460 to 10,237 s each on 4 vCPUs (AMD EPYC).", "a learned potential's quench of 6 small cells in LAMMPS (79 atoms): 319 s on 4 vCPUs (AMD EPYC).", "r²SCAN-D3 relaxation, 6 runs (79 to 81 atoms): 158 to 381 s each on 16 vCPUs (AMD EPYC).", "r²SCAN-D3 single point, 6 runs (79 to 81 atoms): 10 to 16 s each on 16 vCPUs (AMD EPYC, Intel Xeon).", "HSE06 single point, 6 runs (79 to 81 atoms): 21 to 51 s each on 16 vCPUs (AMD EPYC)."]}